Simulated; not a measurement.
{"series": "Diffusion of Sn along the Σ9 (221)[1-10] symmetric tilt boundary of metals", "what_changes": "the host", "about": "These values are gathered from the members' own records, and the series may have further members that aren't given here. A pair of members is compared in the methods that have both. The methods disagree on it if two put it in opposite orders, each by more than any stated margin, and it's otherwise too close to tell if one is within that margin. Signs are counted likewise. A percentage is null where the mean size is within the margin. Agreement between methods doesn't show that they're right.", "quantities": [{"quantity": "activation energy in the easiest direction, in eV", "methods_and_checks": [{"for": ["Ni (fcc)"], "about": "Each activation energy counts from the lowest state in its own cell, so a boundary that binds the mover can have a higher one than the crystal and still carry more. H, B, C, N and O were made to travel only as interstitials. This sort missed its lab check, of activation energies in metals. Differences between guests in one metal were off by 0.41 eV, or 148% of their measured size. Differences between metals' self-diffusion were off by 0.50 eV, or 54% of their measured size. Most guests' measurements are of the triple product, which includes segregation, and were compared with the route's top over the guest in the perfect crystal. The median of three of our higher-energy boundaries stood for a polycrystal. Each was taken in its easiest direction, though a real polycrystal needs the harder ones too."}, {"for": ["Rh (fcc)", "Ir (fcc)"], "about": "r²SCAN forms and saddles in the DFT code, from a learned potential's search, with the other methods as single points on those structures, scaled to their own lattices. They're at 0 K, with one defect in a small periodic cell. Each activation energy counts from the lowest state in its own cell, so a boundary that binds the mover can have a higher one than the crystal and still carry more. H, B, C, N and O were made to travel only as interstitials. This sort missed its lab check, of activation energies in metals. Differences between guests in one metal were off by 0.41 eV, or 148% of their measured size. Differences between metals' self-diffusion were off by 0.50 eV, or 54% of their measured size. Most guests' measurements are of the triple product, which includes segregation, and were compared with the route's top over the guest in the perfect crystal. The median of three of our higher-energy boundaries stood for a polycrystal. Each was taken in its easiest direction, though a real polycrystal needs the harder ones too."}], "members": [{"member": "Ni (fcc)"}, {"member": "Rh (fcc)", "r²SCAN": 2.04, "PBEsol": 2.18, "RPBE": 1.84}, {"member": "Ir (fcc)", "r²SCAN": 2.64, "PBEsol": 2.83, "RPBE": 2.43}]}, {"quantity": "segregation energy of the lowest state, in eV (negative where it's bound)", "methods_and_checks": [{"for": ["Ni (fcc)"], "about": "Each activation energy counts from the lowest state in its own cell, so a boundary that binds the mover can have a higher one than the crystal and still carry more. H, B, C, N and O were made to travel only as interstitials. This sort missed its lab check, of activation energies in metals. Differences between guests in one metal were off by 0.41 eV, or 148% of their measured size. Differences between metals' self-diffusion were off by 0.50 eV, or 54% of their measured size. Most guests' measurements are of the triple product, which includes segregation, and were compared with the route's top over the guest in the perfect crystal. The median of three of our higher-energy boundaries stood for a polycrystal. Each was taken in its easiest direction, though a real polycrystal needs the harder ones too."}, {"for": ["Rh (fcc)", "Ir (fcc)"], "about": "r²SCAN forms and saddles in the DFT code, from a learned potential's search, with the other methods as single points on those structures, scaled to their own lattices. They're at 0 K, with one defect in a small periodic cell. Each activation energy counts from the lowest state in its own cell, so a boundary that binds the mover can have a higher one than the crystal and still carry more. H, B, C, N and O were made to travel only as interstitials. This sort missed its lab check, of activation energies in metals. Differences between guests in one metal were off by 0.41 eV, or 148% of their measured size. Differences between metals' self-diffusion were off by 0.50 eV, or 54% of their measured size. Most guests' measurements are of the triple product, which includes segregation, and were compared with the route's top over the guest in the perfect crystal. The median of three of our higher-energy boundaries stood for a polycrystal. Each was taken in its easiest direction, though a real polycrystal needs the harder ones too."}], "members": [{"member": "Ni (fcc)"}, {"member": "Rh (fcc)", "r²SCAN": -0.25, "PBEsol": -0.29, "RPBE": -0.24}, {"member": "Ir (fcc)", "r²SCAN": -0.61, "PBEsol": -0.68, "RPBE": -0.62}]}, {"quantity": "activation energy in the easiest direction less the perfect crystal's, in eV", "methods_and_checks": [{"for": ["Ni (fcc)"], "about": "Each activation energy counts from the lowest state in its own cell, so a boundary that binds the mover can have a higher one than the crystal and still carry more. H, B, C, N and O were made to travel only as interstitials. This sort missed its lab check, of activation energies in metals. Differences between guests in one metal were off by 0.41 eV, or 148% of their measured size. Differences between metals' self-diffusion were off by 0.50 eV, or 54% of their measured size. Most guests' measurements are of the triple product, which includes segregation, and were compared with the route's top over the guest in the perfect crystal. The median of three of our higher-energy boundaries stood for a polycrystal. Each was taken in its easiest direction, though a real polycrystal needs the harder ones too."}, {"for": ["Rh (fcc)", "Ir (fcc)"], "about": "r²SCAN forms and saddles in the DFT code, from a learned potential's search, with the other methods as single points on those structures, scaled to their own lattices. They're at 0 K, with one defect in a small periodic cell. Each activation energy counts from the lowest state in its own cell, so a boundary that binds the mover can have a higher one than the crystal and still carry more. H, B, C, N and O were made to travel only as interstitials. This sort missed its lab check, of activation energies in metals. Differences between guests in one metal were off by 0.41 eV, or 148% of their measured size. Differences between metals' self-diffusion were off by 0.50 eV, or 54% of their measured size. Most guests' measurements are of the triple product, which includes segregation, and were compared with the route's top over the guest in the perfect crystal. The median of three of our higher-energy boundaries stood for a polycrystal. Each was taken in its easiest direction, though a real polycrystal needs the harder ones too."}], "members": [{"member": "Ni (fcc)"}, {"member": "Rh (fcc)", "r²SCAN": -1.38, "PBEsol": -1.57, "RPBE": -1.33}, {"member": "Ir (fcc)", "r²SCAN": -1.24, "PBEsol": -1.38, "RPBE": -1.19}]}, {"quantity": "activation energy of that mover's dilute flux in the easiest direction less the perfect crystal's, in eV (with the segregation energy counted)", "methods_and_checks": [{"for": ["Ni (fcc)"], "about": "Each activation energy counts from the lowest state in its own cell, so a boundary that binds the mover can have a higher one than the crystal and still carry more. H, B, C, N and O were made to travel only as interstitials. This sort missed its lab check, of activation energies in metals. Differences between guests in one metal were off by 0.41 eV, or 148% of their measured size. Differences between metals' self-diffusion were off by 0.50 eV, or 54% of their measured size. Most guests' measurements are of the triple product, which includes segregation, and were compared with the route's top over the guest in the perfect crystal. The median of three of our higher-energy boundaries stood for a polycrystal. Each was taken in its easiest direction, though a real polycrystal needs the harder ones too."}, {"for": ["Rh (fcc)", "Ir (fcc)"], "about": "r²SCAN forms and saddles in the DFT code, from a learned potential's search, with the other methods as single points on those structures, scaled to their own lattices. They're at 0 K, with one defect in a small periodic cell. Each activation energy counts from the lowest state in its own cell, so a boundary that binds the mover can have a higher one than the crystal and still carry more. H, B, C, N and O were made to travel only as interstitials. This sort missed its lab check, of activation energies in metals. Differences between guests in one metal were off by 0.41 eV, or 148% of their measured size. Differences between metals' self-diffusion were off by 0.50 eV, or 54% of their measured size. Most guests' measurements are of the triple product, which includes segregation, and were compared with the route's top over the guest in the perfect crystal. The median of three of our higher-energy boundaries stood for a polycrystal. Each was taken in its easiest direction, though a real polycrystal needs the harder ones too."}], "members": [{"member": "Ni (fcc)"}, {"member": "Rh (fcc)", "r²SCAN": -1.63, "PBEsol": -1.86, "RPBE": -1.57}, {"member": "Ir (fcc)", "r²SCAN": -1.85, "PBEsol": -2.06, "RPBE": -1.81}]}]}